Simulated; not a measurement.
{"property": "nucleation of a metal on a surface: a small cluster, flat against heaped", "metal": "Cu", "atoms": 5, "substrate": "bare β-Mo₂N(001)", "series": ["Cu clusters on bare β-Mo₂N(001), by the number of atoms", "Clusters of 5 atoms on bare β-Mo₂N(001), by the metal", "Clusters of 5 Cu atoms, by the substrate"], "slab": "The slab was cut from the bulk crystal, with 4 atomic layers. The lowest 2 are held at the bulk's places. Its cell has 96 atoms. In r²SCAN+rVV10 this slab is slightly lower with weak magnetic moments, which may be an artefact of the functional.", "method": "Plane-wave PAW DFT, with a dipole correction, a 3×3 k-mesh and 0.15 eV of Gaussian smearing, from which the energies are extrapolated to none. PBEsol (cutoff 510 eV) chose the structures. r²SCAN+rVV10 (510 eV) and RPBE (510 eV) relaxed those again wherever they give a value, with no wider search. All are on r²SCAN+rVV10's lattice. In the DFT code each final energy had a search for lower electronic states with collinear spins, which doesn't try every magnetic order. There is no spin–orbit, zero-point or thermal term, and no vibrations were calculated. The free atom is in each method's lowest state, which needn't be the real atom's.", "search": "The learned potentials PET-MAD-S v1.6.0 and PET-OMat-S v1.0.0 (with D3) and a third one relaxed 470 random, grown and altered starts, and any that split or came within 4.3 Å of its periodic image was dropped. PBEsol at 450 eV on a 2×2 k-mesh shifted off Γ began to relax 19 of their low structures, and went on with 8, of which 4 had the full settings. A potential also chose some of the relaxations' steps, but every structure here ends on DFT's own forces (at most 0.06 eV/Å, or 0.08 in the other relaxed methods).", "definitions": "A cluster is heaped if an atom sits on top of others, or stands over 1.2 Å above one and clearly further from the slab, so an upright one counts. Any other is called flat, and can be tilted, puckered or even three-dimensional. Either may be a saddle. One under which a bond of the slab has parted counts apart, as reacted. Reactions, alloying and defects weren't searched for. But for their difference, the energies are of the lower of flat and heaped, and a positive binding is a gain.", "known_errors": "This method missed our own marks against measurements. In r²SCAN+rVV10, dimers' binding on metals had a median error of 47% (0.09 eV; always guessing the measured median gives 34%), too strong in 6 of 14, with the right sign in 10 of 11 changes over 0.1 eV. Lone atoms' binding, nearly all on metals, had a median error of 26% (0.53 eV; always guessing the measured median gives 15%), too strong in 21 of 26, with the right sign in 48 of 62 changes over 0.1 eV. Whether the flat cluster of six is the lower gave the observed wetting in 50 of 59 pairs, and wrongly said 'wets' in 9 and 'does not wet' in 0, while guessing that metals alone are wetted gets 50. No nitride, silica or passivated face was among these. A search of twice the effort from another seed, on 25 random pairs of this sort, ended over 0.1 eV lower for 8 of 129 structures and as much higher for 1 (by at most 1.2 eV, or 11% of that one's binding against free atoms). It found 6 forms that the first hadn't, and missed 3. With a denser mesh (and a metal one layer thicker) or a wider sheet, the binding per atom of 12 clusters of four against free atoms moved by at most 0.09 eV (2%). Heaped less flat moved by at most 0.11 eV (10% of its mean size), but for one case whose new search missed the lowest heap, by 2.0 eV.", "doubts": ["Some of these results are doubtful; see the notes after them."], "energies_eV": {"heaped less flat, for the whole cluster (positive if flat is lower)": {"PBEsol": 1.24, "r²SCAN+rVV10": 1.09}, "binding per atom, against lone adatoms": {"PBEsol": 0.12, "r²SCAN+rVV10": 0.19, "RPBE": 0.14}, "binding of the last atom, against a lone adatom": {"PBEsol": 0.38, "r²SCAN+rVV10": 0.48, "RPBE": 0.43}, "energy per atom over the bulk metal": {"PBEsol": 0.33, "r²SCAN+rVV10": 0.41, "RPBE": 0.27}, "binding per atom, against free atoms": {"PBEsol": 3.75, "r²SCAN+rVV10": 3.73, "RPBE": 2.77}, "binding against two clusters, of 3 and 2 atoms": {"PBEsol": 1.12, "r²SCAN+rVV10": 1.18}}, "agreement_on_the_sign": {"heaped less flat, for the whole cluster (positive if flat is lower)": "all 2 methods agree", "binding per atom, against lone adatoms": "all 3 methods agree"}, "changes_of_form": ["In RPBE the heaped cluster became flat."], "structures_in_PBEsol": {"surface_cell_ang": [[12.01, 0.0], [0.0, 12.01]], "flat": {"shape": "planar", "raised_atoms": 0, "distances_between_neighbours_ang": [2.75, 2.75, 2.75, 2.75], "each_atom's_nearest_in_the_slab_ang": ["Mo 2.54, Mo 2.54, Mo 2.74, Mo 2.82", "N 1.96", "Mo 2.54, Mo 2.54, Mo 2.74, Mo 2.82", "Mo 2.54, Mo 2.54, Mo 2.74, Mo 2.82", "Mo 2.54, Mo 2.54, Mo 2.74, Mo 2.82"], "heights_over_the_clean_slab's_highest_atom_but_H_ang": [1.31, 1.56, 1.31, 1.31, 1.31], "largest_move_of_a_slab_atom_but_H_ang": 0.39, "bader_charge_e": -0.94, "atoms'_Hirshfeld_moments_muB": [0.0, 0.0, 0.0, 0.0, 0.0], "moment_of_the_cell_muB": 0.0, "work_function_eV": 4.24, "binding_within_the_cluster_lifted_off_and_frozen_eV": 5.39, "binding_of_that_frozen_cluster_to_the_slab_eV": 13.34, "distance_to_its_periodic_image_ang": 6.5, "atoms_from_its_middle_ang": ["Cu -0.04 2.74 -0.05", "Cu 0.00 0.00 0.20", "Cu 0.04 -2.74 -0.05", "Cu -2.74 0.04 -0.05", "Cu 2.74 -0.04 -0.05"], "nearest_slab_atoms_ang": ["N 0.00 0.00 -1.75", "Mo 1.56 1.56 -1.62", "Mo -1.56 -1.56 -1.62", "Mo -1.50 1.50 -1.72", "Mo 1.50 -1.50 -1.72", "Mo 1.47 -4.47 -1.63", "Mo -4.47 1.48 -1.63", "Mo -1.47 4.47 -1.63", "Mo 4.47 -1.47 -1.63", "Mo -4.48 -1.46 -1.68", "Mo 1.46 4.48 -1.68", "Mo -1.46 -4.48 -1.68", "Mo 4.48 1.46 -1.68", "N 3.06 -3.06 -1.41", "N -3.06 3.06 -1.41", "N -3.05 -3.05 -1.39", "N 3.05 3.05 -1.39"]}, "heaped": {"shape": "three-dimensional", "raised_atoms": 1, "distances_between_neighbours_ang": [2.31, 2.31, 2.39, 2.39, 2.89, 2.9, 3.0, 3.0], "each_atom's_nearest_in_the_slab_ang": ["Mo 2.54, Mo 2.67, Mo 2.67, Mo 2.67", "N 1.91", "N 1.91", "Mo 2.80", "Mo 2.54, Mo 2.67, Mo 2.67, Mo 2.68"], "heights_over_the_clean_slab's_highest_atom_but_H_ang": [1.29, 1.63, 1.63, 2.55, 1.29], "largest_move_of_a_slab_atom_but_H_ang": 0.28, "bader_charge_e": -0.48, "atoms'_Hirshfeld_moments_muB": [0.0, 0.0, 0.0, 0.0, 0.0], "moment_of_the_cell_muB": 0.0, "work_function_eV": 4.32, "binding_within_the_cluster_lifted_off_and_frozen_eV": 8.18, "binding_of_that_frozen_cluster_to_the_slab_eV": 9.31, "distance_to_its_periodic_image_ang": 9.0, "atoms_from_its_middle_ang": ["Cu -1.44 1.43 -0.39", "Cu 1.54 1.45 -0.05", "Cu -1.54 -1.45 -0.05", "Cu 0.00 0.00 0.87", "Cu 1.44 -1.42 -0.39"], "nearest_slab_atoms_ang": ["N -1.53 -1.54 -1.95", "N 1.53 1.54 -1.95", "Mo 0.00 0.00 -1.93", "Mo 3.00 -0.01 -2.02", "Mo -3.00 0.01 -2.02", "Mo -2.97 2.97 -1.93", "Mo 2.97 -2.97 -1.93", "Mo -0.01 3.00 -2.01", "Mo 0.01 -3.00 -2.01", "Mo -3.06 -3.05 -1.95", "Mo 3.06 3.06 -1.95", "Mo -1.50 1.50 -3.75", "Mo 1.50 -1.50 -3.75", "N 4.55 -1.52 -1.71", "N -4.55 1.52 -1.71", "N -1.52 4.55 -1.70", "N 1.52 -4.55 -1.70"]}}, "lone_adatom": {"binding_against_the_free_atom_eV": {"PBEsol": 3.63, "r²SCAN+rVV10": 3.54, "RPBE": 2.63}, "in_PBEsol": {"each_atom's_nearest_in_the_slab_ang": ["Mo 2.59, Mo 2.59, Mo 2.61, Mo 2.61"], "heights_over_the_clean_slab's_highest_atom_but_H_ang": [1.19], "largest_move_of_a_slab_atom_but_H_ang": 0.05, "bader_charge_e": -0.31, "atoms'_Hirshfeld_moments_muB": [0.0], "moment_of_the_cell_muB": 0.0, "work_function_eV": 4.04}}, "free_atom's_unpaired_electrons": {"PBEsol": 1.0, "r²SCAN+rVV10": 1.0, "RPBE": 1.0}, "bulk_metal_cohesive_energy_eV": {"PBEsol": 4.08, "r²SCAN+rVV10": 4.14, "RPBE": 3.04}, "clean_slab_in_PBEsol": {"work_function_eV": 3.91}, "other_runs": "Those of the lone adatom, the clean slab and the other references are in this pair's record of two atoms, and each smaller cluster's in its own.", "notes_on_the_results": {"doubts": ["The clean slab is magnetic in r²SCAN+rVV10, which may be an artefact, and the energies there include whatever of that magnetism the metal quenches."]}, "run_times": ["relaxations with a learned potential, and not DFT, 5 runs (101 atoms): 1 to 23 s each on one shared H100.", "search for a cluster's structures on the learned potential PET-MAD-S v1.6.0 (101 atoms): 908 s on 8 vCPUs (AMD EPYC).", "search for a cluster's structures on the learned potential PET-OMat-S v1.0.0 (101 atoms): 473 s on 8 vCPUs (AMD EPYC).", "PBEsol points of a first look at a cluster, in the DFT code, 8 runs (101 atoms): 71 to 154 s each on 8 vCPUs (AMD EPYC, Intel Xeon).", "PBEsol points of a first look at a cluster (first steps chosen on PET-MAD-S v1.6.0, corrected to them), in the DFT code, 6 runs (101 atoms): 92 to 278 s each on 8 vCPUs (AMD EPYC, Intel Xeon).", "PBEsol points of a first look at a cluster (first steps chosen on PET-OMat-S v1.0.0, corrected to them), in the DFT code, 5 runs (101 atoms): 89 to 205 s each on 8 vCPUs (AMD EPYC, Intel Xeon).", "PBEsol points that relax a cluster (first steps chosen on PET-OMat-S v1.0.0, corrected to them), in the DFT code, 2 runs (101 atoms): 50 to 385 s each on 8 vCPUs (AMD EPYC).", "PBEsol points that relax a cluster, in the DFT code, 3 runs (101 atoms): 80 to 203 s each on 8 vCPUs (AMD EPYC).", "PBEsol points that relax a cluster (first steps chosen on PET-MAD-S v1.6.0, corrected to them), in the DFT code, 3 runs (101 atoms): 115 to 146 s each on 8 vCPUs (AMD EPYC).", "PBEsol points that relax a cluster, with the search for lower states (first steps chosen on PET-OMat-S v1.0.0, corrected to them), in the DFT code (101 atoms): 323 s on 32 vCPUs (AMD EPYC).", "PBEsol points that relax a cluster, with the search for lower states, in the DFT code, 3 runs (101 atoms): 257 to 442 s each on 32 vCPUs (AMD EPYC, Intel Xeon).", "r²SCAN+rVV10 points that relax a cluster, with the search for lower states (first steps chosen on PET-OMat-S v1.0.0, corrected to them), in the DFT code (101 atoms): 734 s on 32 vCPUs (AMD EPYC).", "RPBE points that relax a cluster, with the search for lower states (first steps chosen on PET-OMat-S v1.0.0, corrected to them), in the DFT code (101 atoms): 354 s on 32 vCPUs (AMD EPYC).", "PBEsol single points of a cluster lifted off its slab, with the search for lower states, in the DFT code, 2 runs (5 atoms): 24 to 67 s each on 8 vCPUs (AMD EPYC, Intel Xeon).", "r²SCAN+rVV10 points that relax a cluster, with the search for lower states, in the DFT code (101 atoms): 1,390 s on 32 vCPUs (AMD EPYC).", "RPBE points that relax a cluster, with the search for lower states, in the DFT code, 3 runs (101 atoms): 430 to 611 s each on 32 vCPUs (AMD EPYC, Intel Xeon)."]}